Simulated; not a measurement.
{"formula": "CsLu2F8", "space_group": "Cmmm", "property": "effective masses", "method": {"name": "r²SCAN without spin–orbit coupling or phonons, as the bare bands' conductivity masses, averaged over each edge's carriers at 300 K", "program": "The DFT code and BoltzTraP2 26.3.1"}, "notes": ["A carrier's mass is the harmonic mean over directions.", "The distance to the next band is the least at one k-point, among the states within 0.1 eV of the edge.", "Spin–orbit coupling on its heavy atoms can change the masses markedly.", "r²SCAN puts lutetium's filled 4f level too high, so it may form the valence top here or mix into it, where a real crystal's doesn't.", "The moments are held in their order, which a real crystal may have lost at 300 K. Another order, even of nearly the same energy, can halve or double a heavy mass.", "Values are capped at 50 mₑ. A heavier mass is only rough, and the interpolation's noise can make it far too light.", "The remaining notes are on the crystal's structure and ground state.", "r²SCAN puts Lu's filled 4f levels above fluorine's 2p band, so a fluoride's gap can be too narrow in r²SCAN. In our tests two Lu fluorides' gaps lay 1.2 to 1.3 eV under those with Y in place of Lu, against 0.2 to 0.3 in HSE06.", "Where the moments lie on non-metals, the gap in r²SCAN can be far narrower than a hybrid functional's.", "r²SCAN can choose the wrong magnetic order, or give one to a crystal that really has none."], "caution": "Some of these results are doubtful; see the notes after them.", "values": {"electron_mass_mₑ": 5.0, "electron_masses_by_direction_mₑ": {"along c": 1.7, "along a": "over 50", "along b": "over 50"}, "electron_density_of_states_mass_mₑ": 14, "effective_density_of_conduction_states_at_300_K_per_cm3": 1.4e+21, "distance_to_the_next_conduction_band_of_its_spin_eV": "over 5", "hole_mass_mₑ": 8.9, "hole_masses_by_direction_mₑ": {"along c": 4.4, "along a": 10, "along b": "over 50"}, "hole_density_of_states_mass_mₑ": 9.3, "effective_density_of_valence_states_at_300_K_per_cm3": 7.2e+20, "distance_to_the_next_valence_band_of_its_spin_eV": 0.0}, "structure": {"cell": {"a": 6.828, "b": 11.427, "c": 4.286}, "sites": [["Cs", "2a", 0, 0, 0], ["Lu", "4j", 0, 0.3059, 0.5], ["F", "4i", 0, 0.2788, 0], ["F", "4l", 0, 0.5, 0.2749], ["F", "8q", 0.1921, 0.1479, 0.5]], "relaxed_in": "r²SCAN", "starting_structure": "a guess, made by putting other elements into another crystal's structure, and relaxing or resizing it with learned potentials"}, "ground_state": {"method": "r²SCAN", "program": "dft", "energy_above_hull_meV_per_atom": 10, "magnetic_order": "antiferromagnetic"}, "notes_on_the_results": {"notes": ["Electrons: 1.66 mₑ along c, 6500 along a and 7700 along b, with a harmonic mean of 4.97. Their density-of-states mass, with all bands and valleys, is 14.3 mₑ. At the edge's own wavevector, the next band of its spin lies 7.73 eV higher. Among the states within 0.1 eV of the edge, that vertical distance falls to about 6.74 eV.", "Holes: 4.43 mₑ along c, 10.2 along a and 69 along b, with a harmonic mean of 8.87. Their density-of-states mass, with all bands and valleys, is 9.33 mₑ. At the edge's own wavevector, the next band of its spin lies 0.09 eV lower. Among the states within 0.1 eV of the edge, that vertical distance falls to zero.", "The gap of these bands, 1.09 eV, is well under HSE06's, 3.50, so their edges may be other states than the real ones, or have other shapes.", "The magnetic cell is twice as large as the crystal's primitive cell. That folds the bands, so the next band can be the same one, brought from another wavevector.", "A check of the slopes at some points suggests that the interpolation makes the holes about 9% too heavy."], "on_the_method": {"known_error": "We have no test on magnets or on bands as narrow as its electrons' and holes', whose masses depend strongly on the functional, and whose real carriers often hop as small polarons."}}, "run_times": {"this_property": ["r²SCAN single point with band energies, 9 runs (22 atoms, 126 k-points, spin-polarised): from 20 s (bands at 1 k-point) to 2.0 min (bands at 262 k-points) on 16 vCPUs, summing to 9.6 min.", "BoltzTraP2, band interpolation and Boltzmann transport (22 atoms, 52 bands, 563 irreducible k-points): 14 s on 4 vCPUs (AMD EPYC).", "Together these used 2.6 vCPU-hours."]}}